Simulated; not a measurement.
{"series": "The ideal strength of fcc Ru in tension along [1 0 0], by pressure", "what_changes": "the hydrostatic pressure", "about": "These values are gathered from the members' own records, and the series may have further members that aren't given here. A pair of members is compared in the methods that have both. The methods disagree on it if two put it in opposite orders, each by more than any stated margin, and it's otherwise too close to tell if one is within that margin. Signs are counted likewise. A percentage is null where the mean size is within the margin. Agreement between methods doesn't show that they're right.", "quantities": [{"quantity": "the peak stress, in GPa", "methods_and_checks": [{"for": ["-2 GPa", "4 GPa", "8 GPa"], "about": "The ideal strength is the first peak of the true stress against the engineering strain, along a path that keeps the cell's periodicity and the symmetry that the load leaves. It is an upper bound for a crystal with no defects, and real ones usually fail far below it. Each functional followed its own path in VASP 6.6.1 (a patched build). Values of this sort haven't been checked against measurements."}, {"for": ["0 GPa"], "about": "The ideal strength is the first peak of the true stress against the engineering strain, along a path that keeps the cell's periodicity and the symmetry that the load leaves. It is an upper bound for a crystal with no defects, and real ones usually fail far below it. Each functional followed its own path in VASP 6.6.1 (a patched build). On the cases calculated so far, the main method missed its check against published measurements, most of them taken from abstracts or at second hand: the limit in tension should be at least the strength of the best whiskers, nanowires and sheets, and was 2.4 times that at the median of 31 axes. But it was over 10% below in 5, mostly fcc metals along [1 1 0], whose measurements are themselves doubtful. Over all, the order was right in 84% of the pairs whose measurements differ by over 30%."}], "members": [{"member": "-2 GPa", "note": "In r²SCAN the path becomes unstable at about 6.8% strain and 21.6 GPa, which is 45% of its highest stress, by a soft phonon at q = (0, 1, 0). Beyond that the crystal would leave this path. It may fail there, or turn into a less symmetric form that carries more, which wasn't followed.", "r2SCAN": 48.0, "PBEsol": 50.3, "RPBE": 42.7}, {"member": "0 GPa", "note": "In r²SCAN the path becomes unstable at about 6.9% strain and 22.6 GPa, which is 46% of its highest stress, by a soft phonon at q = (0, 1, 0). Beyond that the crystal would leave this path. It may fail there, or turn into a less symmetric form that carries more, which wasn't followed.", "r2SCAN": 49.3, "PBEsol": 51.6, "RPBE": 44.0}, {"member": "4 GPa", "note": "In r²SCAN the path becomes unstable at about 7.3% strain and 24.6 GPa, which is 47% of its highest stress, by a soft phonon at q = (0, 1, 0). Beyond that the crystal would leave this path. It may fail there, or turn into a less symmetric form that carries more, which wasn't followed.", "r2SCAN": 51.8, "PBEsol": 54.2, "RPBE": 46.7}, {"member": "8 GPa", "note": "In r²SCAN the path becomes unstable at about 7.6% strain and 26.7 GPa, which is 49% of its highest stress, by a soft phonon at q = (0, 1, 0). Beyond that the crystal would leave this path. It may fail there, or turn into a less symmetric form that carries more, which wasn't followed.", "r2SCAN": 54.3, "PBEsol": 56.9, "RPBE": 49.2}], "agreement": {"margin": 0.2, "all methods": {"on_each_member's_sign": {"agree": 4, "disagree": 0}, "on_each_pair's_order": {"agree": 6, "disagree": 0}}, "PBEsol against r2SCAN": {"on_each_member's_sign": {"agree": 4, "disagree": 0}, "on_each_pair's_order": {"agree": 6, "disagree": 0}, "mean_difference": 2.4, "mean_absolute_difference_as_percent_of_the_mean_size": 4.7, "mean_absolute_difference_in_changes_between_members_as_percent_of_their_mean_size": 4.7}, "RPBE against r2SCAN": {"on_each_member's_sign": {"agree": 4, "disagree": 0}, "on_each_pair's_order": {"agree": 6, "disagree": 0}, "mean_difference": -5.2, "mean_absolute_difference_as_percent_of_the_mean_size": 10.2, "mean_absolute_difference_in_changes_between_members_as_percent_of_their_mean_size": 3.7}}}, {"quantity": "the strain at the peak, in per cent", "methods_and_checks": [{"for": ["-2 GPa", "4 GPa", "8 GPa"], "about": "The ideal strength is the first peak of the true stress against the engineering strain, along a path that keeps the cell's periodicity and the symmetry that the load leaves. It is an upper bound for a crystal with no defects, and real ones usually fail far below it. Each functional followed its own path in VASP 6.6.1 (a patched build). Values of this sort haven't been checked against measurements."}, {"for": ["0 GPa"], "about": "The ideal strength is the first peak of the true stress against the engineering strain, along a path that keeps the cell's periodicity and the symmetry that the load leaves. It is an upper bound for a crystal with no defects, and real ones usually fail far below it. Each functional followed its own path in VASP 6.6.1 (a patched build). On the cases calculated so far, the main method missed its check against published measurements, most of them taken from abstracts or at second hand: the limit in tension should be at least the strength of the best whiskers, nanowires and sheets, and was 2.4 times that at the median of 31 axes. But it was over 10% below in 5, mostly fcc metals along [1 1 0], whose measurements are themselves doubtful. Over all, the order was right in 84% of the pairs whose measurements differ by over 30%."}], "members": [{"member": "-2 GPa", "note": "In r²SCAN the path becomes unstable at about 6.8% strain and 21.6 GPa, which is 45% of its highest stress, by a soft phonon at q = (0, 1, 0). Beyond that the crystal would leave this path. It may fail there, or turn into a less symmetric form that carries more, which wasn't followed.", "r2SCAN": 22.5, "PBEsol": 22.5, "RPBE": 22.5}, {"member": "0 GPa", "note": "In r²SCAN the path becomes unstable at about 6.9% strain and 22.6 GPa, which is 46% of its highest stress, by a soft phonon at q = (0, 1, 0). Beyond that the crystal would leave this path. It may fail there, or turn into a less symmetric form that carries more, which wasn't followed.", "r2SCAN": 22.5, "PBEsol": 22.5, "RPBE": 22.5}, {"member": "4 GPa", "note": "In r²SCAN the path becomes unstable at about 7.3% strain and 24.6 GPa, which is 47% of its highest stress, by a soft phonon at q = (0, 1, 0). Beyond that the crystal would leave this path. It may fail there, or turn into a less symmetric form that carries more, which wasn't followed.", "r2SCAN": 22.5, "PBEsol": 22.5, "RPBE": 22.5}, {"member": "8 GPa", "note": "In r²SCAN the path becomes unstable at about 7.6% strain and 26.7 GPa, which is 49% of its highest stress, by a soft phonon at q = (0, 1, 0). Beyond that the crystal would leave this path. It may fail there, or turn into a less symmetric form that carries more, which wasn't followed.", "r2SCAN": 25.0, "PBEsol": 27.5, "RPBE": 22.5}], "agreement": {"margin": 2.0, "all methods": {"on_each_member's_sign": {"agree": 4, "disagree": 0}, "on_each_pair's_order": {"agree": 0, "disagree": 0, "too_close_to_tell": 6}}, "PBEsol against r2SCAN": {"on_each_member's_sign": {"agree": 4, "disagree": 0}, "on_each_pair's_order": {"agree": 3, "disagree": 0, "too_close_to_tell": 3}, "mean_difference": 0.625, "mean_absolute_difference_as_percent_of_the_mean_size": 2.7, "mean_absolute_difference_in_changes_between_members_as_percent_of_their_mean_size": null}, "RPBE against r2SCAN": {"on_each_member's_sign": {"agree": 4, "disagree": 0}, "on_each_pair's_order": {"agree": 0, "disagree": 0, "too_close_to_tell": 6}, "mean_difference": -0.625, "mean_absolute_difference_as_percent_of_the_mean_size": 2.7, "mean_absolute_difference_in_changes_between_members_as_percent_of_their_mean_size": null}}}]}